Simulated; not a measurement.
{"property": "how strain changes a point defect's energies", "host": "rutile SnO2", "formula": "SnO2", "defect": "F on a site of O paired with Zn on a site of Sn", "symbol": "F_O–Zn_Sn", "method": "Plane-wave PAW DFT, in a supercell of 120 sites with one k-point away from Γ, Gaussian smearing of 0.01 eV and no symmetry, at 0 K and without vibrations, dispersion or spin–orbit coupling. Each charge starts from its own lowest site, structure and spin, which a search of many sites, rebonded shapes and random moves had found in r²SCAN and HSE06, without strain and with an older build. HSE06 relaxed the atoms to 0.005 eV/Å without strain, and to 0.01 at each strain of the series. DD-r²SCAN, r²SCAN and HSEsol each moved the atoms again, without strain. Each method has its own lattice and elastic constants, and its cutoff's middle is 510 eV in HSE06, 570 eV in DD-r²SCAN, 570 eV in r²SCAN and 570 eV in HSEsol. DD-r²SCAN is a dielectric-dependent global hybrid on r²SCAN, whose 24.3% of exact exchange is the inverse of r²SCAN's optical permittivity. G₀W₀ gives only the slope of the host's gap, on r²SCAN's orbitals and lattice and among 4×4×4 k-points, and warned that its gap or screening isn't converged. Each relaxed cell was searched for lower electronic states, with an open shell's net spin held. A strained one starts from the unstrained structure and magnetic order, so another form may come lower under strain. Dipoles come from the stress less the perfect supercell's, averaged over the defect's own symmetry. Charged formation energies have Kumagai and Oba's correction, with r²SCAN's static permittivity and its slope in the strain. Their dipoles take the band edge's own slope, in place of the program's estimated offset.", "known_error": "Against measurements, and as a share of their mean size, HSE06 missed the volumes of 12 dopants in Si, Ge, GaAs and diamond by 20% on average, the pressure shifts of 16 levels in Si, Ge, GaAs and InP by 19%, and the traceless dipoles of 6 defects in Si and diamond by 26%, with every clear sign right. Most of those levels' shifts are largely the band's own. No other host was checked, and so no oxide or nitride.", "definitions": "Strain and stress are positive in tension. The conventional cell's a lies along x and its b in the plane of x and y, and tensors are listed as xx, yy, zz, yz, xz and xy. The elastic dipole is minus the formation energy's slope in the strain, with the atoms' chemical potentials fixed. The relaxation volume is that energy's slope in the pressure, where 1 Å³ is 6.24 meV/GPa. It's the crystal's change of volume at a fixed number of sites. An atom's listed neighbours are only its nearest, and may leave out bonds that are over about a tenth longer. A charged defect's values depend on where its electrons go, and have the Fermi level tied to the valence band's top unless they name the conduction band. Where a strain splits either edge, dipoles and slopes take its mean, while the series takes the highest valence state and the lowest conduction one. Under biaxial strain the crystal is a film on the named plane with a free face, and under uniaxial stress a bar along the named direction with free sides, both by linear elasticity. The values hold only for the printed form and its copies under the host's symmetry. Any form on an unlike site or along an unlike bond wasn't strained, though it can lie close in energy and have slopes of the other sign.", "notes": ["By the search it can also take the charge +1, at which it wasn't strained.", "All the methods share a supercell and k-point that needn't have the host's symmetry. Where an unpaired electron has nearly equal orbitals to choose from, that can pick one or turn the dipole.", "r²SCAN has no value for the charge 0, since its spin was shared out differently."], "host_crystal": {"space_group": "P4_2/mnm", "a_b_c_Å": {"HSE06": [4.755, 4.755, 3.188], "DD-r²SCAN": [4.721, 4.721, 3.172], "r²SCAN": [4.76, 4.76, 3.201], "HSEsol": [4.718, 4.718, 3.172]}, "volume_per_atom_Å3": {"HSE06": 12.01, "DD-r²SCAN": 11.78, "r²SCAN": 12.08, "HSEsol": 11.77}, "bulk_modulus_GPa": {"HSE06": 206, "DD-r²SCAN": 227, "r²SCAN": 203, "HSEsol": 220}, "elastic_constants_in_HSE06_GPa": {"C11": 259, "C12": 173, "C13": 155, "C33": 454, "C44": 101, "C66": 206}, "band_gap_eV": {"HSE06": 2.94, "DD-r²SCAN": 4.32, "r²SCAN": 1.78, "HSEsol": 3.08}, "gap_under_pressure_meV_per_GPa": {"HSE06": 55.0, "DD-r²SCAN": 53.7, "r²SCAN": 53.5, "HSEsol": 53.4, "G₀W₀": 69.0}, "dipole_to_add_per_unit_charge_for_the_conduction_band_in_HSE06_eV": [10.5, 10.5, 15.2, 0.0, 0.0, 0.0]}, "states": [{"charge": 0, "net_spin_μB": 1, "structure_in_HSE06": {"point_group_within_0.04_Å": "m", "in_words": "One F has 2 Sn at 2.10 to 2.12 Å and 1 Zn at 2.41 Å, and lies on a site of O, which in the perfect crystal has 3 neighbours at a mean 2.06 Å. One Zn has 4 O at 1.96 to 2.07 Å and 1 O at 2.29 Å, and lies 0.33 Å from a site of Sn, which in the perfect crystal has 6 neighbours at a mean 2.06 Å. The largest moments, in μB, are 0.86 on O.", "nearest_atoms_Å": ["F 0.60 -0.60 -0.86", "Zn -0.60 0.60 0.86", "O -1.33 1.34 2.52", "O -1.31 1.31 -0.83", "O -1.77 -1.10 0.85", "O 1.09 1.79 0.85", "Sn 2.08 -2.09 -0.76", "Sn -0.44 0.44 -2.38", "O 0.57 -0.57 2.44"]}, "Bader_charges_and_volumes_in_HSE06": "F -0.79 e and 12.5 Å³; Zn +1.43 e and 9.0 Å³; the perfect host's O -1.32 e and 13.1 Å³; the perfect host's Sn +2.64 e and 9.8 Å³", "elastic_dipole_eV": {"HSE06": [3.6, 3.6, 2.1, 0.4, -0.4, -8.1], "DD-r²SCAN": [3.3, 3.3, 1.7, 0.4, -0.4, -8.7], "HSEsol": [2.8, 2.8, 1.2, 0.4, -0.4, -8.1]}, "relaxation_volume_Å3": {"HSE06": 2.6, "DD-r²SCAN": 2.1, "HSEsol": 1.9}, "slopes_of_the_formation_energy": {"meV_per_%_of_biaxial_strain": {"(0 0 1)": {"HSE06": -57, "DD-r²SCAN": -55, "HSEsol": -48}}, "meV_per_%_of_strain_under_uniaxial_stress": {"[1 0 0]": {"HSE06": -12, "DD-r²SCAN": -11, "HSEsol": -9}}}}, {"charge": -1, "net_spin_μB": 0, "structure_in_HSE06": {"point_group_within_0.1_Å": "m", "in_words": "One F has 2 Sn at 2.10 to 2.12 Å and 1 Zn at 2.37 Å, and lies on a site of O, which in the perfect crystal has 3 neighbours at a mean 2.06 Å. One Zn has 5 O at 1.99 to 2.12 Å and 1 F at 2.37 Å, and lies 0.19 Å from a site of Sn, which in the perfect crystal has 6 neighbours at a mean 2.06 Å.", "nearest_atoms_Å": ["F 0.54 -0.55 -0.90", "Zn -0.54 0.54 0.90", "O -1.39 1.39 2.49", "O -1.34 1.34 -0.82", "O -1.88 -1.05 0.80", "O 1.04 1.88 0.80", "Sn 2.02 -2.03 -0.79", "Sn -0.51 0.51 -2.41", "O 0.49 -0.50 2.43"]}, "Bader_charges_and_volumes_in_HSE06": "F -0.80 e and 12.3 Å³; Zn +1.43 e and 8.9 Å³", "elastic_dipole_eV": {"HSE06": [2.9, 2.9, 1.5, 0.0, 0.0, -2.7], "DD-r²SCAN": [2.5, 2.5, 1.0, 0.0, 0.0, -3.0], "r²SCAN": [2.0, 2.0, 0.5, 0.0, 0.0, -2.7], "HSEsol": [2.2, 2.2, 0.6, 0.0, 0.0, -2.9]}, "relaxation_volume_Å3": {"HSE06": 2.1, "DD-r²SCAN": 1.6, "r²SCAN": 1.4, "HSEsol": 1.4}, "relaxation_volume_with_the_Fermi_level_at_the_conduction_band_Å3": {"HSE06": -6.8, "DD-r²SCAN": -7.0, "r²SCAN": -7.2, "HSEsol": -7.1}, "slopes_of_the_formation_energy": {"meV_per_%_of_biaxial_strain": {"(0 0 1)": {"HSE06": -47, "DD-r²SCAN": -44, "r²SCAN": -37, "HSEsol": -40}}, "meV_per_%_of_strain_under_uniaxial_stress": {"[1 0 0]": {"HSE06": -10, "DD-r²SCAN": -9, "r²SCAN": -7, "HSEsol": -8}}}}], "levels": [{"transition": "(0/-1)", "above_the_valence_band_eV": {"HSE06": 0.96, "DD-r²SCAN": 1.62, "HSEsol": 0.88}, "growth_of_its_distance_from_the_valence_band_meV_per_GPa": {"HSE06": -3, "DD-r²SCAN": -3, "HSEsol": -3}, "growth_of_its_distance_from_the_conduction_band_meV_per_GPa": {"HSE06": 58, "DD-r²SCAN": 57, "HSEsol": 56}}], "agreement_of_the_methods": "Each of the defect's volumes and slopes has 3 to 4 methods. Of the 8 that aren't close to zero, they agree on every sign, and their range is a median 21% of the largest size.", "series_in_HSE06": {"hydrostatic_pressure": {"volume_change_%": [-1.5, 0.0, 1.5], "pressure_GPa": [3.22, 0.0, -2.96], "band_gap_eV": [3.117, 2.944, 2.778], "charge_0": {"change_in_formation_energy_meV": [45, 0, -55], "mean_distance_from_F_to_its_2_nearest_Sn_Å": [2.102, 2.112, 2.122], "mean_distance_from_Zn_to_its_4_nearest_O_Å": [2.004, 2.017, 2.031]}, "charge_-1": {"change_in_formation_energy_meV": [36, 0, -44], "mean_distance_from_F_to_its_2_nearest_Sn_Å": [2.099, 2.109, 2.119], "mean_distance_from_Zn_to_its_5_nearest_O_Å": [2.051, 2.065, 2.079]}, "(0/-1)_above_the_valence_band_eV": [0.951, 0.961, 0.971]}, "biaxial_strain_on_(0 0 1)": {"strain_%": [-2.0, -1.0, 0.0, 1.0, 2.0], "stress_GPa": [-6.99, -3.38, 0.0, 3.14, 6.02], "volume_change_per_unit_strain": 1.32, "band_gap_eV": [3.184, 3.058, 2.944, 2.844, 2.76], "rise_of_the_valence_top_beyond_its_mean_slope_meV": [-8, -2, 0, -2, -9], "charge_0": {"change_in_formation_energy_meV": [89, 51, 0, -63, -137], "mean_distance_from_F_to_its_2_nearest_Sn_Å": [2.091, 2.101, 2.112, 2.124, 2.136], "mean_distance_from_Zn_to_its_4_nearest_O_Å": [1.991, 2.004, 2.017, 2.031, 2.046]}, "charge_-1": {"change_in_formation_energy_meV": [72, 42, 0, -53, -118], "mean_distance_from_F_to_its_2_nearest_Sn_Å": [2.088, 2.098, 2.109, 2.121, 2.134], "mean_distance_from_Zn_to_its_5_nearest_O_Å": [2.042, 2.053, 2.065, 2.076, 2.088]}, "(0/-1)_above_the_valence_band_eV": [0.943, 0.952, 0.961, 0.97, 0.98]}, "uniaxial_stress_along_[1 0 0]": {"strain_%": [-1.0, 0.0, 1.0], "stress_GPa": [-1.34, 0.0, 1.36], "volume_change_per_unit_strain": 0.27, "band_gap_eV": [2.968, 2.944, 2.923], "charge_0": {"change_in_formation_energy_meV": [9, 0, -13], "mean_distance_from_F_to_its_2_nearest_Sn_Å": [2.11, 2.112, 2.114], "mean_distance_from_Zn_to_its_4_nearest_O_Å": [2.015, 2.017, 2.02]}, "charge_-1": {"change_in_formation_energy_meV": [10, 0, -9], "mean_distance_from_F_to_its_2_nearest_Sn_Å": [2.107, 2.109, 2.111], "mean_distance_from_Zn_to_its_5_nearest_O_Å": [2.063, 2.065, 2.067]}, "(0/-1)_above_the_valence_band_eV": [0.962, 0.961, 0.965]}}, "run_times": ["HSE06 relaxation and search for lower states of the perfect supercell, in the DFT code (120 atoms): 27 s on one H200.", "HSE06 relaxation and search for lower states, in the DFT code, 2 runs (120 atoms): 24 to 31 s each on one H100.", "HSE06 relaxations and searches for lower states under strain of the perfect supercell, in the DFT code, 2 runs (120 atoms): 42 to 43 s each on one H200.", "HSE06 relaxations and searches for lower states under strain of the perfect supercell, in the DFT code (120 atoms): 67 s on one H100.", "HSE06 relaxations and searches for lower states under strain, in the DFT code, 2 runs (120 atoms): 152 to 178 s each on one H100.", "DD-r²SCAN relaxation and search for lower states of the perfect supercell, in the DFT code (120 atoms): 31 s on one H200.", "DD-r²SCAN relaxation and search for lower states, in the DFT code, 2 runs (120 atoms): 33 to 37 s each on one H100.", "r²SCAN relaxation and search for lower states of the perfect supercell, in the DFT code (120 atoms): 69 s on 8 vCPUs (AMD EPYC).", "r²SCAN relaxation and search for lower states, in the DFT code, 2 runs (120 atoms): 142 to 845 s each on 8 vCPUs (AMD EPYC 9755).", "HSEsol relaxation and search for lower states of the perfect supercell, in the DFT code (120 atoms): 30 s on one H200.", "HSEsol relaxation and search for lower states, in the DFT code, 2 runs (120 atoms): 34 to 55 s each on one H100."]}